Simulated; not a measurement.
{"material": "I4mm BaSrTi₂O₆(110) [perovskite (100)] on I-42m Ag₂ZnSnS₄(001)", "family": "junctions of semiconductors and insulators", "design": {"substrate": "Ag2ZnSnS4", "film": "BaSrTi2O6", "fit": 1}, "method": "One abrupt interface between two stoichiometric slabs in vacuum, at 0 K, with the film strained to the substrate. Indices are on the axes of each space group's standard setting. Each crystal was relaxed beforehand in r²SCAN+rVV10 in VASP. The learned potential PET-MAD ranked its faces and endings, and with D3 chose the arrangement, and but for magnetic metals and some other magnets set the film's thinning and inner displacements and each slab's far face, which DFT holds as they are. r²SCAN+rVV10 in our DFT code (PAW, 480 eV, dipole correction) relaxed up to 6 Å on each side of the interface, and the same atoms of each slab alone, for up to three pairs of endings. The values are those of the pair with the highest work of separation less the cost of its two cuts, which is the potential's less what the bare slabs gain in DFT. Band edges are those of the unstrained bulk crystals in HSE06, plus any spin–orbit shift from r²SCAN in VASP, lined up by the atoms' potentials in each slab's middle, and followed to the interface along any field there.", "check_against_measurements": {"summary": "The valence offsets were compared with published measurements on 103 pairs, whatever face was measured, and the conduction offsets on 40, many of them derived from measured gaps. They were 0.91 and 0.93 eV off (root mean square). Half of the valence offsets were within 0.38 eV, but 19 missed by over 1 eV, and the worst by 3.9 eV. Sorted afterwards, those with a face that is said to be made neutral by a partly filled plane, or with a warning of a field, did no better than predicting no change, and those with a gap of over 6 eV were about 1.2 eV off. The work and the dipole are unchecked. About a fifth of the library was added after this comparison: most of its magnets, ordered alloys and semimetals, every crystal of over 24 atoms, and those with Pr, Nd or a noble gas.", "properties": {"valence offset": {"bar": "missed, with a mean error in a change of 0.92 eV, against a bar of 0.35 and 1.76 for predicting no change", "least_change_taken_as_resolved": "0.95 eV"}, "conduction offset": {"bar": "missed, with a mean error in a change of 0.70 eV, against a bar of 0.35 and 1.42 for predicting no change", "least_change_taken_as_resolved": "0.95 eV"}}}, "warnings": ["BaSrTi₂O₆ is a small ordered cell, which stands for a crystal whose mixed atoms are usually disordered. Its gap and band edges may differ from a random one's by a few tenths of an eV.", "Nothing tests how far the two crystals would react in time, or whether this interface could be grown. Other faces, endings or oxygen contents can give very different values."], "caution": "Some of these results are doubtful; see the notes after them.", "substrate": {"formula": "Ag2ZnSnS4", "space_group": "I-42m", "lattice_lengths_A": [5.451, 5.451, 12.152], "face": "(001)", "cells_in_the_ending": 1, "outer_planes_before_relaxing": "Ag, S₂ at 1.6 Å (the cut goes through a plane of Ag₂, and leaves it partly filled, with Ag)", "on_the_relaxed_bare_face": "each element's outermost atom lies at a depth of 0.0 Å for Ag, 0.4 Å for S, 1.8 Å for Zn and 1.9 Å for Sn", "hse06_gap_eV": 1.32, "r2scan_rvv10_gap_without_spin_orbit_coupling_eV": 0.64, "spin_orbit_coupling_included": true, "bare_ionisation_energy_eV": 5.62, "bare_electron_affinity_eV": 4.3}, "film": {"formula": "BaSrTi2O6", "space_group": "I4mm", "lattice_lengths_A": [5.577, 5.577, 7.928], "face": "(110)", "cells_in_the_ending": 1, "outer_planes_before_relaxing": "Ti₂O₄, BaSrO₂ at 2.0 Å", "on_the_relaxed_bare_face": "each element's outermost atom lies at a depth of 0.0 Å for O, 0.1 Å for Ti, 1.9 Å for Sr and 2.0 Å for Ba", "note": "The lattice lengths are the unstrained crystal's, and the bare levels the strained film's.", "hse06_gap_eV": 3.31, "r2scan_rvv10_gap_without_spin_orbit_coupling_eV": 2.23, "spin_orbit_coupling_included": true, "bare_ionisation_energy_eV": 7.4, "bare_electron_affinity_eV": 4.09}, "fit": "1 cell of BaSrTi₂O₆(110) on 1 of Ag₂ZnSnS₄(001), with [1-1-1] along [100], in 29.7 Å² and 82 atoms; the film is strained by −2.3% and −2.8% in the plane and +1.9% along its normal", "values": {"valence_offset_eV": -1.61, "conduction_offset_eV": 0.37, "work_of_separation_J_per_m2": 0.86, "shortest_distance_across_A": 2.53, "interface_dipole_eV": 0.16, "alignment": "straddling (type I), with the lower conduction edge in Ag₂ZnSnS₄ and the higher valence edge in Ag₂ZnSnS₄"}, "standard_errors": {}, "definitions": {"valence_offset_eV": "The film's valence edge less the substrate's.", "conduction_offset_eV": "The film's conduction edge less the substrate's.", "work_of_separation_J_per_m2": "The energy to part the interface into two relaxed slabs, with the film still strained.", "shortest_distance_across_A": "The shortest distance between an atom of the substrate and one of the film.", "interface_dipole_eV": "How far joining raises the film's levels against the substrate's, from where a common vacuum level puts them."}, "search": ["the learned potential PET-MAD, with D3's dispersion, relaxed 32 placings of 2 pairs of endings, and has a work of separation of 0.89 J/m² for this one", "Ag₂ZnSnS₄ ends, before relaxing and in one cell of its face, in Ag, S₂ at 1.6 Å (the cut goes through a plane of Ag₂, and leaves it partly filled, with Ag)", "BaSrTi₂O₆ ends, before relaxing and in one cell of its face, in Ti₂O₄, BaSrO₂ at 2.0 Å", "BaSrTi₂O₆'s indices are on its ordered cell's axes, and its (110) is the (100) face of its parent perovskite"], "other_endings": ["in the same DFT with BaSrTi₂O₆ ending in BaSrO₂, Ti₂O₄ at 2.0 Å, which ranks 0.13 J/m² behind: valence offset −0.45 eV, conduction offset +1.53 eV, dipole −1.97 eV and work of separation 0.72 J/m², with a bare ionisation energy of 4.10 eV for BaSrTi₂O₆ and O–Ag nearest across (its joined cell's furthest atom, of Ag, moved 0.69 Å; less sure, for states deep in a bare slab's gap)"], "bonding": "shortest distance across 2.53 Å (O–Ag, the film's atom first); contacts within 1.17 times their covalent radii and 0.7 Å of both atoms' shortest: Ti–S 6.7 per nm² at 2.72 Å", "structure": {"cell_A": [[5.451, 0.0, 0.0], [0.0, 5.451, 0.0], [0.0, 0.0, 56.0]], "symbols": "Ag S S Zn Sn S S Ag Ag S S Zn Sn S S Ag Ag S S Zn Sn S S Ag Ag S S Zn Sn S S Ag Ba Sr O O O Ti Ti O O O Ba Sr O O O Ti Ti O O O Ba Sr O O O Ti Ti O O O Ba Sr O O O Ti Ti O O O Ba Sr O O O Ti Ti O O O", "substrate_atoms": 32, "positions_from_the_learned_potential_A": [[2.72, 0.0, 6.9], [1.13, 1.62, 7.31], [4.31, 3.84, 7.3], [2.72, 2.73, 8.7], [5.45, 0.0, 8.75], [4.03, 1.4, 10.14], [1.42, 4.07, 10.14], [0.0, 2.73, 11.78], [2.73, 0.0, 11.78], [4.12, 4.12, 13.42], [1.33, 1.33, 13.42], [0.0, 0.0, 14.82], [2.73, 2.73, 14.82], [1.33, 4.12, 16.22], [4.12, 1.33, 16.22], [2.73, 0.0, 17.86], [0.0, 2.73, 17.86], [1.4, 1.4, 19.5], [4.05, 4.05, 19.5], [2.73, 2.73, 20.9], [0.0, 0.0, 20.9], [4.05, 1.4, 22.3], [1.4, 4.05, 22.3], [0.0, 2.73, 23.94], [2.73, 0.0, 23.94], [4.13, 4.13, 25.56], [1.34, 1.34, 25.6], [5.44, 5.43, 26.97], [2.77, 2.76, 26.99], [1.28, 4.06, 28.38], [4.06, 1.26, 28.39], [1.26, 1.29, 29.33], [4.02, 4.04, 49.1], [1.29, 1.32, 48.81], [1.3, 4.04, 49.05], [4.03, 1.31, 49.05], [5.38, 5.39, 47.1], [1.29, 4.04, 47.12], [4.02, 1.32, 47.12], [5.39, 2.67, 47.1], [2.66, 5.4, 47.1], [2.67, 2.68, 47.1], [1.29, 1.32, 45.04], [4.01, 4.05, 45.04], [4.03, 1.32, 45.06], [1.3, 4.04, 45.06], [2.67, 2.67, 43.07], [4.0, 1.32, 43.07], [1.27, 4.05, 43.07], [2.69, 5.38, 43.09], [5.41, 2.66, 43.06], [5.4, 5.4, 43.07], [4.02, 4.04, 41.06], [1.28, 1.32, 41.06], [1.3, 4.05, 41.06], [4.02, 1.31, 41.06], [5.4, 5.4, 39.06], [1.27, 4.05, 39.05], [4.0, 1.32, 39.05], [5.41, 2.66, 39.07], [2.69, 5.38, 39.04], [2.67, 2.67, 39.05], [1.29, 1.32, 37.04], [4.01, 4.04, 37.04], [4.03, 1.32, 37.05], [1.29, 4.04, 37.05], [2.66, 2.67, 35.05], [4.01, 1.32, 35.06], [1.28, 4.04, 35.06], [2.68, 5.39, 35.06], [5.39, 2.68, 35.05], [5.39, 5.4, 35.05], [4.01, 4.04, 33.02], [1.28, 1.31, 33.01], [1.3, 4.04, 33.05], [4.03, 1.31, 33.05], [5.42, 5.41, 31.04], [1.25, 4.03, 31.12], [3.96, 1.32, 31.12], [0.01, 2.64, 31.12], [2.66, 5.44, 31.11], [2.69, 2.67, 31.05]], "relaxed_positions_A": [[2.72, 0.0, 6.9], [1.13, 1.62, 7.31], [4.31, 3.84, 7.3], [2.72, 2.73, 8.7], [5.45, 0.0, 8.75], [4.03, 1.4, 10.14], [1.42, 4.07, 10.14], [0.0, 2.73, 11.78], [2.73, 0.0, 11.78], [4.12, 4.12, 13.42], [1.33, 1.33, 13.42], [0.0, 0.0, 14.82], [2.73, 2.73, 14.82], [1.33, 4.12, 16.22], [4.12, 1.33, 16.22], [2.73, 0.0, 17.86], [0.0, 2.73, 17.86], [1.4, 1.4, 19.5], [4.05, 4.05, 19.5], [2.73, 2.73, 20.9], [0.0, 0.0, 20.9], [4.05, 1.4, 22.3], [1.4, 4.05, 22.3], [0.0, 2.73, 23.94], [2.73, 0.0, 23.94], [4.13, 4.13, 25.56], [1.35, 1.35, 25.6], [5.45, 5.44, 26.97], [2.77, 2.77, 27.01], [1.27, 4.07, 28.39], [4.07, 1.26, 28.39], [1.26, 1.29, 29.31], [4.02, 4.04, 49.1], [1.29, 1.31, 48.81], [1.3, 4.03, 49.05], [4.03, 1.31, 49.05], [5.38, 5.39, 47.09], [1.29, 4.04, 47.12], [4.02, 1.31, 47.12], [5.39, 2.67, 47.09], [2.66, 5.4, 47.09], [2.67, 2.68, 47.09], [1.29, 1.31, 45.04], [4.01, 4.04, 45.04], [4.03, 1.31, 45.06], [1.3, 4.03, 45.06], [2.67, 2.67, 43.07], [4.0, 1.32, 43.07], [1.27, 4.04, 43.07], [2.69, 5.38, 43.08], [5.41, 2.66, 43.06], [5.4, 5.39, 43.07], [4.02, 4.04, 41.06], [1.28, 1.31, 41.06], [1.3, 4.04, 41.06], [4.02, 1.31, 41.06], [5.4, 5.39, 39.05], [1.27, 4.04, 39.05], [4.0, 1.32, 39.05], [5.41, 2.65, 39.06], [2.69, 5.38, 39.04], [2.67, 2.67, 39.05], [1.29, 1.31, 37.04], [4.01, 4.04, 37.04], [4.03, 1.32, 37.04], [1.29, 4.03, 37.04], [2.66, 2.67, 35.04], [4.01, 1.31, 35.05], [1.28, 4.04, 35.05], [2.68, 5.39, 35.06], [5.38, 2.68, 35.04], [5.4, 5.41, 35.03], [4.01, 4.04, 32.99], [1.28, 1.31, 33.0], [1.3, 4.04, 33.04], [4.03, 1.31, 33.04], [5.42, 5.4, 31.02], [1.25, 4.03, 31.1], [3.96, 1.31, 31.1], [0.0, 2.63, 31.11], [2.65, 5.44, 31.11], [2.68, 2.67, 31.02]], "largest_force_eV_per_A": 0.011}, "notes_on_the_results": {"known_limit": "Our DFT code often warns that a k-mesh, which is shifted off Γ, lacks the crystal's symmetry. For 107 bulk crystals with that warning, the HSE06 gaps were within 0.1 eV of VASP's. Its effect on the slabs is untested. ", "warnings": ["Ag₂ZnSnS₄'s bare levels, and so the dipole, are those of its partly filled plane, and may be far from a real surface's. So may the line-up, where the crystals hardly bond.", "In the slab of BaSrTi₂O₆, the elements' potentials have shifted from the bulk's by amounts that differ by 0.25 eV, and their mean places its edges.", "The joined cell has rearranged, moving an atom of Ag in Ag₂ZnSnS₄ by 2.0 Å, and another search could end elsewhere."]}, "run_times": ["structure search with the learned potential PET-MAD and D3 (82 atoms): 225 s on 16 vCPUs (AMD EPYC).", "r²SCAN+rVV10 potentials and edges of a bulk crystal in our DFT code, 2 runs (8 to 10 atoms): 5 to 10 s each on 16 vCPUs (AMD EPYC).", "HSE06 band edges of a bulk crystal in our DFT code, 2 runs (8 to 10 atoms): 11 to 12 s each on 16 vCPUs (AMD EPYC).", "r²SCAN+rVV10 relaxation of a slab in our DFT code, 5 runs (32 to 82 atoms): 33 to 375 s each on 16 vCPUs (AMD EPYC, Intel Xeon).", "r²SCAN+rVV10 single point of a slab in our DFT code, 5 runs (32 to 82 atoms): 16 to 175 s each on 16 vCPUs (AMD EPYC, Intel Xeon)."]}